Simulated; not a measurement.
{"material": "R-3c GaBO₃(10-14) on Pmmm KAuO₂(011)", "family": "junctions of semiconductors and insulators", "design": {"substrate": "KAuO2", "film": "GaBO3", "fit": 1}, "method": "One abrupt interface between two stoichiometric slabs in vacuum, at 0 K, with the film strained to the substrate. Indices are on the axes of each space group's standard setting. Each crystal was relaxed beforehand in r²SCAN+rVV10 in VASP. The learned potential PET-MAD ranked its faces and endings, and with D3 chose the arrangement, and but for magnetic metals and some other magnets set the film's thinning and inner displacements and each slab's far face, which DFT holds as they are. r²SCAN+rVV10 in our DFT code (PAW, 480 eV, dipole correction) relaxed up to 6 Å on each side of the interface, and the same atoms of each slab alone, for up to three pairs of endings. The values are those of the pair with the highest work of separation less the cost of its two cuts, which is the potential's less what the bare slabs gain in DFT. Band edges are those of the unstrained bulk crystals in HSE06, plus any spin–orbit shift from r²SCAN in VASP, lined up by the atoms' potentials in each slab's middle, and followed to the interface along any field there.", "check_against_measurements": {"summary": "The valence offsets were compared with published measurements on 103 pairs, whatever face was measured, and the conduction offsets on 40, many of them derived from measured gaps. They were 0.91 and 0.93 eV off (root mean square). Half of the valence offsets were within 0.38 eV, but 19 missed by over 1 eV, and the worst by 3.9 eV. Sorted afterwards, those with a face that is said to be made neutral by a partly filled plane, or with a warning of a field, did no better than predicting no change, and those with a gap of over 6 eV were about 1.2 eV off. The work and the dipole are unchecked. About a fifth of the library was added after this comparison: most of its magnets, ordered alloys and semimetals, every crystal of over 24 atoms, and those with Pr, Nd or a noble gas.", "properties": {"valence offset": {"bar": "missed, with a mean error in a change of 0.92 eV, against a bar of 0.35 and 1.76 for predicting no change", "least_change_taken_as_resolved": "0.95 eV"}, "conduction offset": {"bar": "missed, with a mean error in a change of 0.70 eV, against a bar of 0.35 and 1.42 for predicting no change", "least_change_taken_as_resolved": "0.95 eV"}}}, "known_limit": "Our DFT code often warns that a k-mesh, which is shifted off Γ, lacks the crystal's symmetry. For 107 bulk crystals with that warning, the HSE06 gaps were within 0.1 eV of VASP's. Its effect on the slabs is untested.", "warnings": ["Nothing tests how far the two crystals would react in time, or whether this interface could be grown. Other faces, endings or oxygen contents can give very different values."], "substrate": {"formula": "KAuO2", "space_group": "Pmmm", "lattice_lengths_A": [3.025, 3.519, 5.806], "face": "(011)", "cells_in_the_ending": 1, "outer_planes_before_relaxing": "O, KAu at 0.7 Å, O at 1.4 Å", "on_the_relaxed_bare_face": "each element's outermost atom lies at a depth of 0.0 Å for O, 0.5 Å for Au and 0.5 Å for K", "hse06_gap_eV": 2.9, "r2scan_rvv10_gap_without_spin_orbit_coupling_eV": 1.52, "spin_orbit_coupling_included": true, "bare_ionisation_energy_eV": 6.01, "bare_electron_affinity_eV": 3.11}, "film": {"formula": "GaBO3", "space_group": "R-3c", "lattice_lengths_A": [4.572, 4.572, 14.143], "face": "(10-14)", "cells_in_the_ending": 1, "outer_planes_before_relaxing": "O₂, Ga₂B₂O₂ at 0.8 Å, O₂ at 1.6 Å, O₂ at 2.6 Å", "on_the_relaxed_bare_face": "each element's outermost atom lies at a depth of 0.0 Å for O, 0.7 Å for B and 0.9 Å for Ga", "note": "The lattice lengths are the unstrained crystal's, and the bare levels the strained film's.", "hse06_gap_eV": 6.31, "r2scan_rvv10_gap_without_spin_orbit_coupling_eV": 5.06, "spin_orbit_coupling_included": true, "bare_ionisation_energy_eV": 9.54, "bare_electron_affinity_eV": 3.23}, "fit": "2 cells of GaBO₃(10-14) on 3 of KAuO₂(011), with [20-2-1] along [01-1], in 61.6 Å² and 236 atoms; the film is strained by −0.8% and −4.1% in the plane and +2.4% along its normal", "values": {"valence_offset_eV": -2.29, "conduction_offset_eV": 1.12, "work_of_separation_J_per_m2": 0.59, "shortest_distance_across_A": 2.01, "interface_dipole_eV": 1.23, "alignment": "straddling (type I), with the lower conduction edge in KAuO₂ and the higher valence edge in KAuO₂"}, "standard_errors": {}, "definitions": {"valence_offset_eV": "The film's valence edge less the substrate's.", "conduction_offset_eV": "The film's conduction edge less the substrate's.", "work_of_separation_J_per_m2": "The energy to part the interface into two relaxed slabs, with the film still strained.", "shortest_distance_across_A": "The shortest distance between an atom of the substrate and one of the film.", "interface_dipole_eV": "How far joining raises the film's levels against the substrate's, from where a common vacuum level puts them."}, "search": ["the learned potential PET-MAD, with D3's dispersion, relaxed 32 placings, and has a work of separation of 0.67 J/m² for this one", "KAuO₂ ends, before relaxing and in one cell of its face, in O, KAu at 0.7 Å, O at 1.4 Å", "GaBO₃ ends, before relaxing and in one cell of its face, in O₂, Ga₂B₂O₂ at 0.8 Å, O₂ at 1.6 Å, O₂ at 2.6 Å"], "other_endings": [], "bonding": "shortest distance across 2.01 Å (Ga–O, the film's atom first); contacts within 1.17 times their covalent radii and 0.7 Å of both atoms' shortest: Ga–O 1.6 per nm² at 2.01 Å, O–K 6.5 per nm² at 2.62–3.06 Å, Ga–K 1.6 per nm² at 3.66 Å", "structure": {"cell_A": [[0.0, 6.789, 0.0], [-9.075, 0.0, 0.0], [0.0, 0.0, 56.0]], "symbols": "O K Au O O K Au O O K Au O O K Au O O K Au O O K Au O O K Au O O K Au O O K Au O O K Au O O K Au O O K Au O O K Au O O K Au O O K Au O O K Au O O K Au O O K Au O O K Au O O K Au O O K Au O O K Au O O K Au O O K Au O O O Ga Ga B B O O O O O O Ga Ga B B O O O O O O Ga Ga B B O O O O O O Ga Ga B B O O O O O O Ga Ga B B O O O O O O Ga Ga B B O O O O O O Ga Ga B B O O O O O O Ga Ga B B O O O O O O Ga Ga B B O O O O O O Ga Ga B B O O O O O O Ga Ga B B O O O O O O Ga Ga B B O O O O O O Ga Ga B B O O O O O O Ga Ga B B O O O O", "substrate_atoms": 96, "positions_from_the_learned_potential_A": [[-4.53, 1.45, 7.04], [-6.04, 6.14, 7.6], [-6.05, 2.68, 7.5], [-4.53, 3.92, 8.0], [-4.54, 6.4, 9.94], [-6.05, 4.16, 10.52], [-6.05, 0.76, 10.59], [-4.54, 1.93, 11.22], [-4.54, 4.59, 12.86], [-6.05, 2.33, 13.55], [-6.05, 5.73, 13.55], [-4.54, 0.08, 14.25], [-4.54, 2.76, 15.87], [-6.05, 0.51, 16.56], [-6.05, 3.9, 16.56], [-4.54, 5.04, 17.26], [-4.54, 0.94, 18.88], [-6.05, 5.47, 19.57], [-6.05, 2.08, 19.57], [-4.54, 3.22, 20.27], [-4.54, 5.9, 21.89], [-6.05, 3.65, 22.58], [-6.05, 0.25, 22.58], [-4.54, 1.4, 23.28], [-4.53, 4.02, 24.98], [-6.03, 1.82, 25.62], [-6.04, 5.2, 25.58], [-4.53, 6.31, 26.32], [-4.54, 2.06, 28.26], [-6.07, 6.71, 28.54], [-6.05, 3.33, 28.67], [-4.53, 4.35, 29.59], [-1.51, 1.45, 7.04], [-3.02, 6.14, 7.6], [-3.02, 2.68, 7.5], [-1.51, 3.92, 8.0], [-1.51, 6.4, 9.94], [-3.02, 4.16, 10.52], [-3.02, 0.76, 10.59], [-1.51, 1.93, 11.22], [-1.51, 4.59, 12.86], [-3.02, 2.33, 13.55], [-3.02, 5.73, 13.55], [-1.51, 0.08, 14.25], [-1.51, 2.76, 15.87], [-3.02, 0.51, 16.56], [-3.02, 3.9, 16.56], [-1.51, 5.04, 17.26], [-1.51, 0.94, 18.88], [-3.02, 5.47, 19.57], [-3.02, 2.08, 19.57], [-1.51, 3.22, 20.27], [-1.51, 5.9, 21.89], [-3.02, 3.65, 22.58], [-3.02, 0.25, 22.58], [-1.51, 1.4, 23.28], [-1.51, 4.06, 24.9], [-3.03, 1.78, 25.67], [-3.01, 5.19, 25.62], [-1.5, 6.37, 26.21], [-1.53, 2.19, 27.88], [-3.03, 6.67, 28.87], [-3.02, 3.33, 28.62], [-1.49, 4.6, 28.91], [-7.56, 1.45, 7.04], [-9.07, 6.14, 7.6], [-9.07, 2.68, 7.5], [-7.56, 3.92, 8.0], [-7.56, 6.4, 9.94], [-9.07, 4.16, 10.52], [-9.07, 0.76, 10.59], [-7.56, 1.93, 11.22], [-7.56, 4.59, 12.86], [0.0, 2.33, 13.55], [0.0, 5.73, 13.55], [-7.56, 0.08, 14.25], [-7.56, 2.76, 15.87], [0.0, 0.51, 16.56], [0.0, 3.9, 16.56], [-7.56, 5.04, 17.26], [-7.56, 0.94, 18.88], [0.0, 5.47, 19.57], [0.0, 2.08, 19.57], [-7.56, 3.22, 20.27], [-7.56, 5.9, 21.89], [0.0, 3.65, 22.58], [0.0, 0.25, 22.58], [-7.56, 1.4, 23.28], [-7.55, 4.08, 24.87], [-9.07, 1.81, 25.56], [-9.07, 5.22, 25.54], [-7.56, 6.39, 26.16], [-7.52, 2.21, 27.87], [-0.02, 6.75, 28.56], [-9.07, 3.4, 28.4], [-7.57, 4.64, 28.84], [-1.1, 1.37, 48.96], [-2.68, 4.76, 48.96], [-4.08, 3.97, 48.01], [-4.24, 0.58, 48.01], [-1.96, 5.63, 48.23], [-1.82, 2.23, 48.23], [-0.56, 5.63, 48.26], [-3.22, 2.23, 48.25], [-2.6, 6.52, 47.34], [-1.18, 3.12, 47.34], [-3.46, 4.23, 46.19], [-0.32, 0.83, 46.19], [-1.91, 6.78, 45.45], [-1.87, 3.39, 45.45], [-4.17, 1.7, 45.39], [-4.15, 5.1, 45.39], [-2.8, 1.7, 45.44], [-0.98, 5.1, 45.44], [-0.31, 2.57, 44.59], [-3.47, 5.96, 44.59], [-1.2, 0.29, 43.55], [-2.58, 3.68, 43.55], [-4.16, 2.84, 42.73], [-4.16, 6.24, 42.72], [-1.9, 4.54, 42.72], [-1.88, 1.15, 42.72], [-0.53, 4.54, 42.72], [-3.25, 1.15, 42.72], [-2.58, 5.4, 41.9], [-1.2, 2.01, 41.9], [-3.47, 3.12, 40.85], [-0.31, 6.52, 40.85], [-1.89, 5.68, 40.03], [-1.89, 2.28, 40.02], [-4.17, 0.58, 40.02], [-4.15, 3.98, 40.02], [-2.8, 0.58, 40.02], [-0.98, 3.98, 40.02], [-0.31, 1.44, 39.2], [-3.47, 4.84, 39.2], [-1.2, 5.95, 38.15], [-2.58, 2.56, 38.15], [-4.16, 1.72, 37.32], [-4.16, 5.12, 37.32], [-1.9, 3.42, 37.32], [-1.88, 0.02, 37.32], [-0.53, 3.42, 37.32], [-3.25, 0.02, 37.32], [-2.58, 4.28, 36.5], [-1.2, 0.88, 36.5], [-3.48, 2.02, 35.42], [-0.32, 5.37, 35.45], [-1.91, 4.56, 34.6], [-1.92, 1.18, 34.66], [-4.17, 6.24, 34.66], [-4.14, 2.9, 34.59], [-2.8, 6.25, 34.6], [-0.98, 2.88, 34.59], [-0.33, 0.33, 33.88], [-3.47, 3.76, 33.77], [-1.17, 4.88, 32.63], [-2.56, 1.4, 32.76], [-8.76, 0.62, 32.13], [-8.61, 4.01, 32.05], [-1.93, 2.31, 31.91], [-1.79, 5.77, 31.76], [-0.54, 2.33, 31.86], [-3.18, 5.79, 31.66], [-2.65, 3.12, 31.13], [-1.06, 6.67, 31.04], [-5.64, 1.37, 48.96], [-7.21, 4.76, 48.96], [-8.62, 3.97, 48.01], [-8.78, 0.58, 48.01], [-6.5, 5.63, 48.23], [-6.36, 2.23, 48.23], [-5.1, 5.63, 48.26], [-7.76, 2.23, 48.25], [-7.14, 6.52, 47.34], [-5.72, 3.12, 47.34], [-8.0, 4.23, 46.19], [-4.86, 0.83, 46.19], [-6.45, 6.78, 45.45], [-6.41, 3.39, 45.45], [-8.71, 1.7, 45.39], [-8.69, 5.1, 45.39], [-7.34, 1.7, 45.44], [-5.52, 5.1, 45.44], [-4.85, 2.57, 44.59], [-8.01, 5.96, 44.59], [-5.74, 0.29, 43.55], [-7.12, 3.68, 43.55], [-8.7, 2.84, 42.73], [-8.7, 6.24, 42.72], [-6.44, 4.54, 42.72], [-6.41, 1.15, 42.72], [-5.07, 4.54, 42.72], [-7.79, 1.15, 42.72], [-7.12, 5.4, 41.9], [-5.74, 2.01, 41.9], [-8.01, 3.12, 40.85], [-4.85, 6.52, 40.85], [-6.43, 5.68, 40.03], [-6.43, 2.28, 40.02], [-8.71, 0.58, 40.02], [-8.68, 3.98, 40.02], [-7.34, 0.58, 40.02], [-5.52, 3.98, 40.02], [-4.85, 1.44, 39.2], [-8.01, 4.84, 39.2], [-5.74, 5.95, 38.15], [-7.12, 2.56, 38.15], [-8.7, 1.72, 37.32], [-8.7, 5.12, 37.32], [-6.44, 3.42, 37.32], [-6.41, 0.02, 37.32], [-5.07, 3.42, 37.32], [-7.79, 0.02, 37.32], [-7.12, 4.28, 36.5], [-5.74, 0.88, 36.5], [-8.01, 2.01, 35.45], [-4.84, 5.38, 35.46], [-6.4, 4.57, 34.62], [-6.44, 1.18, 34.66], [-8.71, 6.24, 34.67], [-8.68, 2.88, 34.65], [-7.34, 6.25, 34.61], [-5.52, 2.87, 34.57], [-4.87, 0.32, 33.86], [-7.99, 3.75, 33.85], [-5.71, 4.85, 32.62], [-7.11, 1.42, 32.76], [-4.22, 0.62, 32.12], [-4.16, 4.05, 31.7], [-6.49, 2.31, 31.88], [-6.35, 5.76, 31.81], [-5.1, 2.31, 31.79], [-7.75, 5.76, 31.76], [-7.23, 3.14, 31.13], [-5.63, 6.65, 31.08]], "relaxed_positions_A": [[-4.53, 1.45, 7.04], [-6.04, 6.14, 7.6], [-6.05, 2.68, 7.5], [-4.53, 3.92, 8.0], [-4.54, 6.4, 9.94], [-6.05, 4.16, 10.52], [-6.05, 0.76, 10.59], [-4.54, 1.93, 11.22], [-4.54, 4.59, 12.86], [-6.05, 2.33, 13.55], [-6.05, 5.73, 13.55], [-4.54, 0.08, 14.25], [-4.54, 2.76, 15.87], [-6.05, 0.51, 16.56], [-6.05, 3.9, 16.56], [-4.54, 5.04, 17.26], [-4.54, 0.94, 18.88], [-6.05, 5.47, 19.57], [-6.05, 2.08, 19.57], [-4.54, 3.22, 20.27], [-4.54, 5.9, 21.89], [-6.05, 3.65, 22.58], [-6.05, 0.25, 22.58], [-4.54, 1.4, 23.28], [-4.53, 4.03, 24.98], [-6.04, 1.82, 25.61], [-6.04, 5.21, 25.58], [-4.52, 6.31, 26.33], [-4.54, 2.05, 28.29], [-6.07, 6.69, 28.51], [-6.06, 3.33, 28.69], [-4.54, 4.36, 29.64], [-1.51, 1.45, 7.04], [-3.02, 6.14, 7.6], [-3.02, 2.68, 7.5], [-1.51, 3.92, 8.0], [-1.51, 6.4, 9.94], [-3.02, 4.16, 10.52], [-3.02, 0.76, 10.59], [-1.51, 1.93, 11.22], [-1.51, 4.59, 12.86], [-3.02, 2.33, 13.55], [-3.02, 5.73, 13.55], [-1.51, 0.08, 14.25], [-1.51, 2.76, 15.87], [-3.02, 0.51, 16.56], [-3.02, 3.9, 16.56], [-1.51, 5.04, 17.26], [-1.51, 0.94, 18.88], [-3.02, 5.47, 19.57], [-3.02, 2.08, 19.57], [-1.51, 3.22, 20.27], [-1.51, 5.9, 21.89], [-3.02, 3.65, 22.58], [-3.02, 0.25, 22.58], [-1.51, 1.4, 23.28], [-1.51, 4.07, 24.89], [-3.03, 1.79, 25.63], [-3.01, 5.19, 25.61], [-1.5, 6.37, 26.22], [-1.55, 2.21, 27.86], [-3.02, 6.67, 28.75], [-3.02, 3.33, 28.65], [-1.5, 4.59, 28.97], [-7.56, 1.45, 7.04], [-9.07, 6.14, 7.6], [-9.07, 2.68, 7.5], [-7.56, 3.92, 8.0], [-7.56, 6.4, 9.94], [-9.07, 4.16, 10.52], [-9.07, 0.76, 10.59], [-7.56, 1.93, 11.22], [-7.56, 4.59, 12.86], [0.0, 2.33, 13.55], [0.0, 5.73, 13.55], [-7.56, 0.08, 14.25], [-7.56, 2.76, 15.87], [0.0, 0.51, 16.56], [0.0, 3.9, 16.56], [-7.56, 5.04, 17.26], [-7.56, 0.94, 18.88], [0.0, 5.47, 19.57], [0.0, 2.08, 19.57], [-7.56, 3.22, 20.27], [-7.56, 5.9, 21.89], [0.0, 3.65, 22.58], [0.0, 0.25, 22.58], [-7.56, 1.4, 23.28], [-7.55, 4.09, 24.86], [-9.07, 1.82, 25.54], [-9.07, 5.23, 25.54], [-7.55, 6.39, 26.18], [-7.51, 2.23, 27.86], [-0.02, 6.76, 28.51], [-9.07, 3.41, 28.4], [-7.58, 4.63, 28.9], [-1.1, 1.38, 48.97], [-2.67, 4.77, 48.97], [-4.08, 3.98, 48.02], [-4.24, 0.58, 48.02], [-1.96, 5.63, 48.24], [-1.82, 2.24, 48.24], [-0.56, 5.64, 48.27], [-3.22, 2.24, 48.27], [-2.6, 6.52, 47.36], [-1.18, 3.13, 47.36], [-3.46, 4.23, 46.2], [-0.32, 0.84, 46.2], [-1.91, 6.79, 45.46], [-1.87, 3.39, 45.46], [-4.17, 1.71, 45.41], [-4.15, 5.1, 45.41], [-2.8, 1.71, 45.45], [-0.98, 5.1, 45.45], [-0.31, 2.57, 44.6], [-3.47, 5.97, 44.6], [-1.2, 0.29, 43.56], [-2.58, 3.69, 43.56], [-4.16, 2.85, 42.74], [-4.16, 6.25, 42.74], [-1.9, 4.55, 42.74], [-1.87, 1.15, 42.74], [-0.53, 4.55, 42.74], [-3.25, 1.15, 42.74], [-2.58, 5.41, 41.91], [-1.2, 2.01, 41.91], [-3.47, 3.13, 40.86], [-0.31, 6.52, 40.86], [-1.89, 5.68, 40.04], [-1.89, 2.29, 40.04], [-4.17, 0.59, 40.04], [-4.14, 3.98, 40.04], [-2.8, 0.59, 40.04], [-0.98, 3.98, 40.04], [-0.31, 1.45, 39.21], [-3.47, 4.84, 39.21], [-1.2, 5.96, 38.16], [-2.58, 2.56, 38.16], [-4.16, 1.72, 37.34], [-4.16, 5.12, 37.34], [-1.9, 3.42, 37.34], [-1.87, 0.03, 37.34], [-0.53, 3.42, 37.34], [-3.25, 0.03, 37.34], [-2.58, 4.28, 36.51], [-1.2, 0.89, 36.51], [-3.48, 2.02, 35.46], [-0.32, 5.38, 35.47], [-1.91, 4.56, 34.59], [-1.92, 1.19, 34.66], [-4.16, 6.24, 34.67], [-4.13, 2.91, 34.62], [-2.8, 6.26, 34.63], [-0.97, 2.88, 34.62], [-0.32, 0.34, 33.91], [-3.46, 3.77, 33.82], [-1.17, 4.9, 32.65], [-2.57, 1.4, 32.79], [-8.77, 0.62, 32.15], [-8.62, 4.02, 32.05], [-1.94, 2.32, 31.95], [-1.8, 5.78, 31.77], [-0.55, 2.34, 31.91], [-3.19, 5.8, 31.68], [-2.65, 3.15, 31.19], [-1.07, 6.68, 31.06], [-5.64, 1.38, 48.97], [-7.21, 4.77, 48.97], [-8.62, 3.98, 48.02], [-8.77, 0.58, 48.02], [-6.49, 5.63, 48.24], [-6.36, 2.24, 48.24], [-5.1, 5.64, 48.27], [-7.75, 2.24, 48.27], [-7.13, 6.52, 47.36], [-5.72, 3.13, 47.36], [-7.99, 4.23, 46.2], [-4.86, 0.84, 46.2], [-6.45, 6.79, 45.46], [-6.4, 3.39, 45.46], [-8.71, 1.71, 45.41], [-8.68, 5.1, 45.41], [-7.34, 1.71, 45.45], [-5.52, 5.1, 45.45], [-4.85, 2.57, 44.6], [-8.01, 5.97, 44.6], [-5.74, 0.29, 43.56], [-7.11, 3.69, 43.56], [-8.69, 2.85, 42.74], [-8.69, 6.25, 42.74], [-6.44, 4.55, 42.74], [-6.41, 1.15, 42.74], [-5.07, 4.55, 42.74], [-7.78, 1.15, 42.74], [-7.11, 5.41, 41.91], [-5.74, 2.01, 41.91], [-8.01, 3.13, 40.86], [-4.85, 6.52, 40.86], [-6.43, 5.68, 40.04], [-6.43, 2.29, 40.04], [-8.71, 0.59, 40.04], [-8.68, 3.98, 40.04], [-7.33, 0.59, 40.04], [-5.52, 3.98, 40.04], [-4.85, 1.45, 39.21], [-8.01, 4.84, 39.21], [-5.74, 5.96, 38.16], [-7.11, 2.56, 38.16], [-8.69, 1.72, 37.34], [-8.69, 5.12, 37.34], [-6.44, 3.42, 37.34], [-6.41, 0.03, 37.34], [-5.07, 3.42, 37.34], [-7.78, 0.03, 37.34], [-7.11, 4.28, 36.51], [-5.74, 0.89, 36.51], [-8.01, 2.02, 35.48], [-4.85, 5.39, 35.48], [-6.38, 4.57, 34.6], [-6.44, 1.19, 34.66], [-8.7, 6.24, 34.69], [-8.68, 2.89, 34.67], [-7.33, 6.25, 34.64], [-5.51, 2.88, 34.6], [-4.87, 0.32, 33.88], [-7.99, 3.76, 33.86], [-5.71, 4.86, 32.64], [-7.12, 1.42, 32.79], [-4.23, 0.62, 32.12], [-4.21, 4.06, 31.59], [-6.49, 2.3, 31.91], [-6.37, 5.77, 31.82], [-5.1, 2.32, 31.83], [-7.76, 5.77, 31.8], [-7.23, 3.14, 31.18], [-5.66, 6.67, 31.1]], "largest_force_eV_per_A": 0.009}, "run_times": ["structure search with the learned potential PET-MAD and D3 (236 atoms): 1,313 s on 16 vCPUs (AMD EPYC).", "r²SCAN+rVV10 potentials and edges of a bulk crystal in our DFT code, 2 runs (4 to 10 atoms): 4 to 5 s each on 16 vCPUs (AMD EPYC).", "HSE06 band edges of a bulk crystal in our DFT code, 2 runs (4 to 10 atoms): 8 to 15 s each on 16 vCPUs (Intel Xeon).", "r²SCAN+rVV10 relaxation of a slab in our DFT code, 4 runs (96 to 236 atoms): 115 to 3,837 s each on 16 vCPUs (Intel Xeon).", "r²SCAN+rVV10 single point of a slab in our DFT code (236 atoms): 191 s on 60 vCPUs (Intel Xeon).", "r²SCAN+rVV10 single point of a slab in our DFT code, 2 runs (96 to 140 atoms): 152 to 219 s each on 16 vCPUs (Intel Xeon)."]}